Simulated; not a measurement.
{"material": "Pbcn Mo₂C(101) on R-3m BaNiF₆(11-20)", "family": "metals on semiconductors and insulators", "design": {"substrate": "BaNiF6", "film": "Mo2C", "fit": 1}, "method": "One abrupt interface between two stoichiometric slabs in vacuum, at 0 K, with the film strained to the substrate. Indices are on the axes of each space group's standard setting. Each crystal was relaxed beforehand in r²SCAN+rVV10 in VASP. The learned potential PET-MAD ranked its faces and endings, and with D3 chose the arrangement, and but for magnetic metals and some other magnets set the film's thinning and inner displacements and each slab's far face, which DFT holds as they are. r²SCAN+rVV10 in our DFT code (PAW, 480 eV, dipole correction) relaxed up to 6 Å on each side of the interface, and the same atoms of each slab alone, for up to three pairs of endings. The values are those of the pair with the highest work of separation less the cost of its two cuts, which is the potential's less what the bare slabs gain in DFT. Band edges are those of the unstrained bulk crystals in HSE06, plus any spin–orbit shift from r²SCAN in VASP, lined up by the atoms' potentials in each slab's middle, and followed to the interface along any field there.", "check_against_measurements": {"summary": "The barriers were compared with published measurements on 249 pairs, whatever face was measured and with a pair's two barriers related by its measured gap, and were 0.45 eV off for electrons and 0.53 for holes (root mean square), with the largest misses on wide gaps. Their differences between two substrates under one metal beat predicting none, though for electrons only narrowly without the gaps of over 5 eV, but those between two metals on one substrate didn't: they were 0.44 eV off against 0.38, though 70% of those measured at 0.2 eV or more had the right sign. The works were compared with those of 62 pairs, mostly from liquid drops on ceramics or glass and then raised by 28% (the median by which the solid metals' calculated surface energies exceed their liquids' measured surface tensions), and were 0.76 J/m² too high on average, most of all on nitrides, SiC and diamond, and their differences were worse than predicting none (1.04 against 0.54 J/m²). The dipole is unchecked. Where two metals' barriers were calculated to differ by 0.65 eV or more, the measured difference was typically a third of that, so a ranking of metals is the calculation's, and may not hold in real contacts. The 25 electron barriers that were calculated at 0.6 eV or less, with 1.5 eV or more for holes, were 0.5 eV too low on average. About a fifth of the library was added after this comparison: most of its magnets, ordered alloys and semimetals, every crystal of over 24 atoms, and those with Pr, Nd or a noble gas. Eleven electron barriers with those metals, seven of them Cr's, were then 0.77 eV off, or 0.43 without Cr on BN, which was 2.2 eV too low. Three more were stopped unfinished.", "properties": {"electron barrier": {"bar": "missed, with an error in a change of substrate of 0.63 eV, against a bar of 0.40 and 1.31 for predicting no change", "least_change_taken_as_resolved": "0.65 eV"}, "hole barrier": {"bar": "missed, with an error in a change of substrate of 0.80 eV, against a bar of 0.40 and 1.71 for predicting no change", "least_change_taken_as_resolved": "0.8 eV"}}, "failed": {"a barrier's change between two metals on one substrate": "an error of 0.44 eV, against a bar of 0.40 and 0.38 for predicting no change", "work of separation": "an error in a change of 1.04 J/m², against a bar of 0.45 and 0.54 for predicting no change"}}, "known_limit": "Against measurements of liquid metals on crystals with a gap, this method's works of separation did worse than predicting no change. They are those of ideal, clean faces, and can be many times the measured ones, above all on diamond, SiC and nitrides.", "warnings": ["Nothing tests how far the two crystals would react in time, or whether this interface could be grown. Other faces, endings or oxygen contents can give very different values."], "caution": "Some of these results are doubtful; see the notes after them.", "substrate": {"formula": "BaNiF6", "space_group": "R-3m", "lattice_lengths_A": [7.248, 7.248, 6.913], "face": "(11-20)", "cells_in_the_ending": 1, "outer_planes_before_relaxing": "F₂, BaNiF₂ at 1.2 Å, F₂ at 2.5 Å", "on_the_relaxed_bare_face": "each element's outermost atom lies at a depth of 0.0 Å for F, 1.2 Å for Ni and 1.4 Å for Ba", "hse06_gap_eV": 3.98, "r2scan_rvv10_gap_without_spin_orbit_coupling_eV": 2.13, "spin_orbit_coupling_included": true, "bare_ionisation_energy_eV": 10.6, "bare_electron_affinity_eV": 6.61}, "film": {"formula": "Mo2C", "space_group": "Pbcn", "lattice_lengths_A": [4.721, 6.046, 5.207], "face": "(101)", "cells_in_the_ending": 1, "outer_planes_before_relaxing": "Mo, Mo₂C₂ at 1.3 Å, Mo₂ at 1.7 Å, Mo₂C₂ at 3.1 Å (the cut goes through a plane of Mo₂C₂, and leaves it partly filled, with Mo)", "on_the_relaxed_bare_face": "each element's outermost atom lies at a depth of 0.0 Å for Mo and 0.7 Å for C", "note": "The lattice lengths are the unstrained crystal's, and the bare levels the strained film's.", "bare_work_function_eV": 4.04}, "fit": "2 cells of Mo₂C(101) on 3 of BaNiF₆(11-20), with [10-1] along [0001], in 86.8 Å² and 204 atoms; the film is strained by +3.8% and −1.7% in the plane and −0.9% along its normal", "values": {"electron_barrier_eV": 0.5, "hole_barrier_eV": 3.49, "work_of_separation_J_per_m2": 3.17, "shortest_distance_across_A": 1.96, "interface_dipole_eV": -3.07}, "standard_errors": {"electron_barrier_eV": 0.2, "hole_barrier_eV": 0.2, "interface_dipole_eV": 0.2}, "definitions": {"electron_barrier_eV": "The substrate's conduction edge less the Fermi level.", "hole_barrier_eV": "The Fermi level less the substrate's valence edge.", "work_of_separation_J_per_m2": "The energy to part the interface into two relaxed slabs, with the film still strained.", "shortest_distance_across_A": "The shortest distance between an atom of the substrate and one of the film.", "interface_dipole_eV": "How far joining raises the film's levels against the substrate's, from where a common vacuum level puts them.", "standard_errors": "Rough allowances for tied endings, a field in a slab, charge in r²SCAN's bands or a semimetal's gap on the k-mesh. They aren't statistical, and leave out the method's own error."}, "search": ["the learned potential PET-MAD, with D3's dispersion, relaxed 48 placings of 3 pairs of endings, and has a work of separation of 2.87 J/m² for this one", "BaNiF₆ ends, before relaxing and in one cell of its face, in F₂, BaNiF₂ at 1.2 Å, F₂ at 2.5 Å", "Mo₂C ends, before relaxing and in one cell of its face, in Mo, Mo₂C₂ at 1.3 Å, Mo₂ at 1.7 Å, Mo₂C₂ at 3.1 Å (the cut goes through a plane of Mo₂C₂, and leaves it partly filled, with Mo)"], "other_endings": ["in the same DFT with Mo₂C ending in MoC₂, Mo₂ at 0.5 Å, Mo₂C₂ at 1.9 Å, Mo₂ at 2.3 Å (the cut goes through a plane of Mo₂C₂, and leaves it partly filled, with MoC₂), which ranks 0.44 J/m² behind: electron barrier 0.51 eV, hole barrier 3.47 eV, dipole −2.62 eV and work of separation 2.75 J/m², with a bare work function of 4.50 eV for Mo₂C and Mo–F nearest across (its joined cell's furthest atom, of F, moved 2.63 Å; less sure, for charge in r²SCAN's own bands, a rearranged joined cell and the start of a reaction or of mixing)"], "bonding": "shortest distance across 1.96 Å (Mo–F, the film's atom first); contacts within 1.17 times their covalent radii and 0.7 Å of both atoms' shortest: Mo–F 15.0 per nm² at 1.96–2.38 Å", "structure": {"cell_A": [[3.335, 6.056, 0.0], [-10.996, 6.056, 0.0], [0.0, 0.0, 44.8]], "symbols": "F F Ba Ni F F F F F F Ba Ni F F F F F F Ba Ni F F F F F F Ba Ni F F F F F F Ba Ni F F F F F F Ba Ni F F F F F F Ba Ni F F F F F F Ba Ni F F F F F F Ba Ni F F F F F F Ba Ni F F F F F F Ba Ni F F F F F F Ba Ni F F F F F F Ba Ni F F F F F F Ba Ni F F F F F F Ba Ni F F F F Mo C C Mo Mo Mo Mo C C Mo Mo Mo Mo C C Mo Mo Mo Mo C C Mo Mo Mo Mo C C Mo Mo Mo Mo C C Mo Mo Mo Mo C C Mo Mo Mo Mo C C Mo Mo Mo Mo C C Mo Mo Mo Mo C C Mo Mo Mo Mo C C Mo Mo Mo Mo C C Mo Mo Mo Mo C C Mo Mo Mo Mo C C Mo Mo Mo", "substrate_atoms": 120, "positions_from_the_learned_potential_A": [[-3.46, 9.73, 7.2], [-5.68, 8.47, 7.23], [-0.0, 0.01, 8.57], [-4.55, 9.09, 8.43], [-3.77, 7.48, 8.39], [-5.33, 10.7, 8.43], [-5.66, 8.48, 9.72], [-3.41, 9.68, 9.69], [-2.71, 6.65, 10.92], [-9.74, 5.48, 10.93], [-6.94, 9.09, 12.13], [-8.61, 6.06, 12.17], [-7.86, 4.45, 12.15], [-4.58, 7.67, 12.16], [-9.74, 5.47, 13.4], [-2.69, 6.64, 13.4], [-3.41, 9.67, 14.55], [-5.69, 8.5, 14.55], [-7.66, 12.11, 15.79], [-4.55, 9.08, 15.79], [-3.81, 7.47, 15.79], [-5.29, 10.7, 15.79], [-5.69, 8.5, 17.03], [-3.41, 9.67, 17.03], [-2.69, 6.64, 18.17], [-9.74, 5.47, 18.17], [-6.91, 9.07, 19.23], [-8.61, 6.05, 19.41], [-7.84, 4.45, 19.4], [-4.61, 7.65, 19.45], [-9.71, 5.38, 20.67], [-2.72, 6.69, 20.67], [-6.68, 3.82, 21.81], [-5.64, 8.74, 21.9], [-6.09, 6.29, 22.77], [-4.4, 9.25, 23.08], [-3.82, 7.42, 23.49], [-8.49, 5.45, 24.2], [-5.55, 9.11, 24.63], [-6.58, 3.86, 24.35], [-8.24, 9.73, 7.2], [0.54, 2.41, 7.23], [-1.44, 6.06, 8.57], [1.67, 3.03, 8.43], [-8.55, 7.48, 8.39], [0.89, 4.64, 8.43], [0.56, 2.43, 9.72], [-8.19, 9.68, 9.69], [-7.49, 6.65, 10.92], [-0.19, 5.48, 10.93], [-0.72, 3.03, 12.13], [0.94, 6.06, 12.17], [1.69, 4.45, 12.15], [-9.35, 7.67, 12.16], [-0.19, 5.47, 13.4], [-7.47, 6.64, 13.4], [-8.19, 9.67, 14.55], [0.53, 2.44, 14.55], [-1.44, 6.06, 15.79], [-9.33, 9.08, 15.79], [-8.59, 7.47, 15.79], [0.93, 4.65, 15.79], [0.53, 2.44, 17.03], [-8.19, 9.67, 17.03], [-7.47, 6.64, 18.17], [-0.19, 5.47, 18.17], [-0.73, 3.04, 19.26], [0.93, 6.07, 19.42], [1.73, 4.47, 19.54], [-9.39, 7.66, 19.47], [-0.19, 5.45, 20.7], [-7.5, 6.69, 20.68], [-7.8, 9.37, 23.11], [1.04, 1.92, 22.59], [-7.77, 11.9, 22.76], [-9.29, 9.1, 24.0], [-8.38, 7.79, 25.02], [0.9, 4.53, 23.39], [0.25, 2.66, 25.05], [-8.14, 10.24, 26.04], [-2.02, 3.67, 7.2], [-4.24, 2.41, 7.23], [-6.22, 6.06, 8.57], [-3.11, 3.03, 8.43], [-2.33, 1.43, 8.39], [-3.89, 4.64, 8.43], [-4.21, 2.43, 9.72], [-1.97, 3.63, 9.69], [2.07, 6.65, 10.92], [-4.97, 5.48, 10.93], [-5.5, 3.03, 12.13], [-3.83, 6.06, 12.17], [-3.09, 4.45, 12.15], [0.2, 7.67, 12.16], [-4.97, 5.47, 13.4], [2.08, 6.64, 13.4], [-1.97, 3.61, 14.55], [-4.25, 2.44, 14.55], [-6.22, 6.06, 15.79], [-3.11, 3.03, 15.79], [-2.37, 1.41, 15.79], [-3.85, 4.65, 15.79], [-4.25, 2.44, 17.03], [-1.97, 3.61, 17.03], [2.08, 6.64, 18.17], [-4.97, 5.47, 18.17], [-5.5, 3.03, 19.3], [-3.82, 6.05, 19.4], [-3.04, 4.45, 19.46], [0.16, 7.67, 19.41], [-4.91, 5.42, 20.69], [2.03, 6.75, 20.69], [-2.17, 3.49, 22.14], [-1.03, 8.29, 22.04], [-1.67, 5.9, 22.86], [-3.42, 2.97, 23.33], [1.4, 6.94, 24.31], [-4.07, 4.85, 23.75], [-0.92, 7.97, 24.71], [-2.33, 3.49, 24.85], [-6.25, 4.11, 37.39], [-4.85, 9.6, 37.6], [-5.22, 5.83, 37.35], [-4.33, 7.62, 37.02], [-6.73, 9.22, 36.94], [-6.72, 6.67, 36.02], [-9.38, 8.06, 35.93], [-8.73, 6.11, 35.8], [-8.39, 9.87, 35.75], [-7.44, 11.71, 35.48], [-4.72, 10.21, 35.49], [-7.12, 8.97, 34.29], [-4.38, 7.48, 34.3], [-6.43, 6.97, 34.01], [-3.39, 9.27, 34.01], [-5.67, 4.99, 33.73], [-8.47, 6.5, 33.68], [-4.83, 9.9, 32.57], [-7.6, 11.4, 32.56], [-6.87, 9.41, 32.28], [-9.93, 7.14, 32.28], [-8.94, 8.94, 31.99], [-6.2, 7.42, 31.98], [-8.62, 6.26, 30.82], [-5.87, 4.72, 30.86], [-4.61, 10.32, 30.57], [-4.9, 6.54, 30.57], [-3.87, 8.32, 30.25], [-6.64, 9.83, 30.22], [-6.34, 7.2, 29.14], [-9.16, 8.69, 29.06], [-8.4, 6.7, 28.78], [-8.04, 10.44, 28.74], [-10.52, 6.3, 28.52], [-7.73, 4.68, 28.54], [-6.61, 9.52, 27.37], [-4.13, 8.12, 27.53], [-6.08, 7.52, 26.96], [-6.37, 3.76, 27.04], [-5.33, 5.56, 27.03], [-8.0, 6.95, 26.79], [-7.9, 4.46, 25.86], [-0.75, 1.08, 37.39], [0.65, 6.57, 37.6], [0.28, 2.8, 37.35], [1.17, 4.59, 37.02], [-1.23, 6.19, 36.94], [-1.22, 3.64, 36.02], [-3.88, 5.03, 35.93], [-3.23, 3.08, 35.8], [-2.89, 6.84, 35.75], [-1.94, 8.68, 35.48], [0.78, 7.18, 35.49], [-1.63, 5.94, 34.29], [1.12, 4.45, 34.3], [-0.93, 3.94, 34.01], [2.11, 6.24, 34.01], [-0.17, 1.96, 33.73], [-2.98, 3.47, 33.68], [0.67, 6.87, 32.57], [-2.1, 8.38, 32.56], [-1.37, 6.38, 32.28], [-4.43, 4.12, 32.28], [-3.44, 5.92, 31.99], [-0.7, 4.39, 31.98], [-3.12, 3.22, 30.85], [-0.34, 1.68, 30.82], [0.91, 7.28, 30.59], [0.63, 3.51, 30.57], [1.64, 5.29, 30.22], [-1.14, 6.82, 30.25], [-0.81, 4.15, 29.14], [-3.67, 5.67, 29.07], [-2.88, 3.71, 28.87], [-2.58, 7.42, 28.77], [-4.95, 3.19, 28.46], [-2.21, 1.68, 28.59], [-1.14, 6.49, 27.49], [1.38, 5.1, 27.47], [-0.6, 4.57, 26.97], [-0.95, 0.76, 27.01], [0.01, 2.56, 27.03], [-2.57, 4.07, 26.9], [-2.6, 1.61, 26.01]], "relaxed_positions_A": [[-3.46, 9.73, 7.2], [-5.68, 8.47, 7.23], [-0.0, 0.01, 8.57], [-4.55, 9.09, 8.43], [-3.77, 7.48, 8.39], [-5.33, 10.7, 8.43], [-5.66, 8.48, 9.72], [-3.41, 9.68, 9.69], [-2.71, 6.65, 10.92], [-9.74, 5.48, 10.93], [-6.94, 9.09, 12.13], [-8.61, 6.06, 12.17], [-7.86, 4.45, 12.15], [-4.58, 7.67, 12.16], [-9.74, 5.47, 13.4], [-2.69, 6.64, 13.4], [-3.41, 9.67, 14.55], [-5.69, 8.5, 14.55], [-7.66, 12.11, 15.79], [-4.55, 9.08, 15.79], [-3.81, 7.47, 15.79], [-5.29, 10.7, 15.79], [-5.69, 8.5, 17.03], [-3.41, 9.67, 17.03], [-2.69, 6.64, 18.17], [-9.74, 5.47, 18.17], [-6.91, 9.07, 19.3], [-8.62, 6.05, 19.41], [-7.85, 4.45, 19.39], [-4.58, 7.68, 19.42], [-9.73, 5.37, 20.69], [-2.7, 6.68, 20.65], [-6.62, 3.89, 21.75], [-5.55, 8.7, 21.79], [-6.17, 6.4, 22.79], [-4.37, 9.32, 22.99], [-3.81, 6.74, 23.53], [-8.71, 5.43, 24.12], [-5.45, 8.93, 24.46], [-6.57, 3.97, 24.26], [-8.24, 9.73, 7.2], [0.54, 2.41, 7.23], [-1.44, 6.06, 8.57], [1.67, 3.03, 8.43], [-8.55, 7.48, 8.39], [0.89, 4.64, 8.43], [0.56, 2.43, 9.72], [-8.19, 9.68, 9.69], [-7.49, 6.65, 10.92], [-0.19, 5.48, 10.93], [-0.72, 3.03, 12.13], [0.94, 6.06, 12.17], [1.69, 4.45, 12.15], [-9.35, 7.67, 12.16], [-0.19, 5.47, 13.4], [-7.47, 6.64, 13.4], [-8.19, 9.67, 14.55], [0.53, 2.44, 14.55], [-1.44, 6.06, 15.79], [-9.33, 9.08, 15.79], [-8.59, 7.47, 15.79], [0.93, 4.65, 15.79], [0.53, 2.44, 17.03], [-8.19, 9.67, 17.03], [-7.47, 6.64, 18.17], [-0.19, 5.47, 18.17], [-0.72, 3.02, 19.39], [0.94, 6.06, 19.42], [1.73, 4.45, 19.52], [-9.39, 7.66, 19.45], [-0.19, 5.44, 20.68], [-7.5, 6.71, 20.68], [-7.94, 9.21, 22.88], [0.64, 2.01, 22.35], [-7.76, 11.83, 22.8], [-9.41, 9.02, 23.85], [-8.5, 7.72, 24.88], [0.88, 4.53, 23.28], [0.15, 2.64, 24.93], [-8.17, 10.36, 25.92], [-2.02, 3.67, 7.2], [-4.24, 2.41, 7.23], [-6.22, 6.06, 8.57], [-3.11, 3.03, 8.43], [-2.33, 1.43, 8.39], [-3.89, 4.64, 8.43], [-4.21, 2.43, 9.72], [-1.97, 3.63, 9.69], [2.07, 6.65, 10.92], [-4.97, 5.48, 10.93], [-5.5, 3.03, 12.13], [-3.83, 6.06, 12.17], [-3.09, 4.45, 12.15], [0.2, 7.67, 12.16], [-4.97, 5.47, 13.4], [2.08, 6.64, 13.4], [-1.97, 3.61, 14.55], [-4.25, 2.44, 14.55], [-6.22, 6.06, 15.79], [-3.11, 3.03, 15.79], [-2.37, 1.41, 15.79], [-3.85, 4.65, 15.79], [-4.25, 2.44, 17.03], [-1.97, 3.61, 17.03], [2.08, 6.64, 18.17], [-4.97, 5.47, 18.17], [-5.49, 3.04, 19.39], [-3.82, 6.06, 19.4], [-3.06, 4.45, 19.43], [0.18, 7.68, 19.41], [-4.91, 5.47, 20.69], [2.04, 6.72, 20.71], [-2.28, 3.64, 21.97], [-1.06, 8.32, 21.94], [-1.52, 5.93, 22.84], [-3.36, 2.94, 23.18], [1.3, 6.87, 24.26], [-4.2, 4.95, 25.54], [-0.95, 8.11, 24.56], [-2.33, 3.63, 24.59], [-6.36, 4.17, 37.32], [-4.97, 9.66, 37.52], [-5.33, 5.89, 37.28], [-4.45, 7.68, 36.95], [-6.84, 9.28, 36.86], [-6.84, 6.73, 35.95], [-9.5, 8.12, 35.86], [-8.85, 6.17, 35.73], [-8.5, 9.93, 35.68], [-7.56, 11.77, 35.41], [-4.84, 10.27, 35.42], [-7.24, 9.03, 34.22], [-4.49, 7.54, 34.23], [-6.55, 7.03, 33.94], [-3.5, 9.33, 33.94], [-5.79, 5.05, 33.66], [-8.59, 6.56, 33.61], [-4.94, 9.96, 32.5], [-7.71, 11.46, 32.49], [-6.99, 9.47, 32.21], [-10.05, 7.21, 32.21], [-9.05, 9.01, 31.92], [-6.31, 7.48, 31.91], [-8.71, 6.33, 30.74], [-5.99, 4.78, 30.76], [-4.73, 10.38, 30.49], [-5.01, 6.6, 30.47], [-3.98, 8.38, 30.15], [-6.78, 9.87, 30.13], [-6.48, 7.31, 29.06], [-9.27, 8.76, 28.99], [-8.53, 6.76, 28.68], [-8.16, 10.53, 28.66], [-10.64, 6.39, 28.44], [-7.83, 4.75, 28.46], [-6.73, 9.62, 27.27], [-4.23, 8.19, 27.46], [-6.19, 7.64, 26.88], [-6.49, 3.8, 26.97], [-5.58, 5.69, 26.9], [-8.08, 6.94, 26.69], [-8.0, 4.48, 25.75], [-0.87, 1.14, 37.32], [0.53, 6.63, 37.52], [0.16, 2.86, 37.28], [1.05, 4.65, 36.95], [-1.34, 6.25, 36.86], [-1.34, 3.7, 35.95], [-4.0, 5.09, 35.86], [-3.35, 3.14, 35.73], [-3.01, 6.91, 35.68], [-2.06, 8.74, 35.41], [0.66, 7.25, 35.42], [-1.74, 6.01, 34.22], [1.0, 4.51, 34.23], [-1.05, 4.01, 33.94], [1.99, 6.31, 33.94], [-0.29, 2.02, 33.66], [-3.09, 3.54, 33.61], [0.55, 6.94, 32.5], [-2.21, 8.44, 32.49], [-1.49, 6.44, 32.21], [-4.55, 4.18, 32.21], [-3.55, 5.98, 31.92], [-0.82, 4.45, 31.91], [-3.19, 3.32, 30.76], [-0.46, 1.74, 30.75], [0.78, 7.36, 30.51], [0.52, 3.56, 30.47], [1.5, 5.36, 30.13], [-1.27, 6.87, 30.15], [-0.95, 4.25, 29.02], [-3.79, 5.72, 29.0], [-3.01, 3.78, 28.73], [-2.68, 7.48, 28.7], [-5.1, 3.28, 28.42], [-2.34, 1.77, 28.5], [-1.19, 6.58, 27.42], [1.28, 5.17, 27.39], [-0.73, 4.65, 26.84], [-1.05, 0.85, 26.95], [-0.14, 2.66, 26.94], [-2.7, 4.12, 26.69], [-2.68, 1.68, 25.9]], "largest_force_eV_per_A": 0.205}, "notes_on_the_results": {"warnings": ["The Fermi level has reached r²SCAN's own conduction band, whose carriers hold it back, so the barriers are less sure. The edges are read just behind the relaxed atoms.", "The joined cell has rearranged, moving an atom of F in BaNiF₆ by 2.6 Å, and another search could end elsewhere.", "The crystals have begun to react or mix, and the values include that. These atoms have lost at least half of their shortest bonds to their own crystal, and are bonded to the other: 4 F of BaNiF₆ (from Ni to Mo)."]}, "run_times": ["structure search with the learned potential PET-MAD and D3 (204 atoms): 944 s on 16 vCPUs (AMD EPYC).", "r²SCAN+rVV10 potentials and edges of a bulk crystal in our DFT code (8 atoms): 6 s on 16 vCPUs (AMD EPYC).", "HSE06 band edges of a bulk crystal in our DFT code (8 atoms): 9 s on 16 vCPUs (AMD EPYC).", "r²SCAN+rVV10 relaxation of a slab in our DFT code, 5 runs (84 to 204 atoms): 118 to 3,030 s each on 16 vCPUs (Intel Xeon).", "r²SCAN+rVV10 single point of a slab in our DFT code, 2 runs (204 atoms): 791 to 906 s each on 60 vCPUs (AMD EPYC, Intel Xeon).", "r²SCAN+rVV10 single point of a slab in our DFT code, 3 runs (84 to 120 atoms): 139 to 349 s each on 16 vCPUs (Intel Xeon)."]}